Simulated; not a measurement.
{"material": "Imma Zn₂SnO₄(100) [spinel (110)] on R-3m RbLaS₂(10-14)", "family": "junctions of semiconductors and insulators", "design": {"substrate": "RbLaS2", "film": "Zn2SnO4", "fit": 1}, "method": "One abrupt interface between two stoichiometric slabs in vacuum, at 0 K, with the film strained to the substrate. Indices are on the axes of each space group's standard setting. Each crystal was relaxed beforehand in r²SCAN+rVV10 in VASP. The learned potential PET-MAD ranked its faces and endings, and with D3 chose the arrangement, and but for magnetic metals and some other magnets set the film's thinning and inner displacements and each slab's far face, which DFT holds as they are. r²SCAN+rVV10 in our DFT code (PAW, 480 eV, dipole correction) relaxed up to 6 Å on each side of the interface, and the same atoms of each slab alone, for up to three pairs of endings. The values are those of the pair with the highest work of separation less the cost of its two cuts, which is the potential's less what the bare slabs gain in DFT. Band edges are those of the unstrained bulk crystals in HSE06, plus any spin–orbit shift from r²SCAN in VASP, lined up by the atoms' potentials in each slab's middle, and followed to the interface along any field there.", "check_against_measurements": {"summary": "The valence offsets were compared with published measurements on 103 pairs, whatever face was measured, and the conduction offsets on 40, many of them derived from measured gaps. They were 0.91 and 0.93 eV off (root mean square). Half of the valence offsets were within 0.38 eV, but 19 missed by over 1 eV, and the worst by 3.9 eV. Sorted afterwards, those with a face that is said to be made neutral by a partly filled plane, or with a warning of a field, did no better than predicting no change, and those with a gap of over 6 eV were about 1.2 eV off. The work and the dipole are unchecked. About a fifth of the library was added after this comparison: most of its magnets, ordered alloys and semimetals, every crystal of over 24 atoms, and those with Pr, Nd or a noble gas.", "properties": {"valence offset": {"bar": "missed, with a mean error in a change of 0.92 eV, against a bar of 0.35 and 1.76 for predicting no change", "least_change_taken_as_resolved": "0.95 eV"}, "conduction offset": {"bar": "missed, with a mean error in a change of 0.70 eV, against a bar of 0.35 and 1.42 for predicting no change", "least_change_taken_as_resolved": "0.95 eV"}}}, "known_limit": "Our DFT code often warns that a k-mesh, which is shifted off Γ, lacks the crystal's symmetry. For 107 bulk crystals with that warning, the HSE06 gaps were within 0.1 eV of VASP's. Its effect on the slabs is untested.", "warnings": ["Zn₂SnO₄ is a small ordered cell, which stands for a crystal whose mixed atoms are usually disordered. Its gap and band edges may differ from a random one's by a few tenths of an eV.", "Nothing tests how far the two crystals would react in time, or whether this interface could be grown. Other faces, endings or oxygen contents can give very different values."], "caution": "Some of these results are doubtful; see the notes after them.", "substrate": {"formula": "RbLaS2", "space_group": "R-3m", "lattice_lengths_A": [4.295, 4.295, 22.82], "face": "(10-14)", "cells_in_the_ending": 1, "outer_planes_before_relaxing": "RbLaS, S at 0.4 Å", "on_the_relaxed_bare_face": "each element's outermost atom lies at a depth of 0.0 Å for Rb, 0.0 Å for S and 0.3 Å for La", "hse06_gap_eV": 3.43, "r2scan_rvv10_gap_without_spin_orbit_coupling_eV": 2.92, "spin_orbit_coupling_included": true, "bare_ionisation_energy_eV": 5.3, "bare_electron_affinity_eV": 1.87}, "film": {"formula": "Zn2SnO4", "space_group": "Imma", "lattice_lengths_A": [5.984, 6.236, 8.66], "face": "(100)", "cells_in_the_ending": 1, "outer_planes_before_relaxing": "ZnO₂, Zn₂Sn₂O₄ at 1.5 Å, Zn₂O₄ at 3.0 Å (the cut goes through a plane of Zn₂O₄, and leaves it partly filled, with ZnO₂)", "on_the_relaxed_bare_face": "each element's outermost atom lies at a depth of 0.0 Å for O, 0.2 Å for Zn and 1.2 Å for Sn", "note": "The lattice lengths are the unstrained crystal's, and the bare levels the strained film's.", "hse06_gap_eV": 2.82, "r2scan_rvv10_gap_without_spin_orbit_coupling_eV": 1.53, "spin_orbit_coupling_included": true, "bare_ionisation_energy_eV": 7.44, "bare_electron_affinity_eV": 4.63}, "fit": "2 cells of Zn₂SnO₄(100) on 3 of RbLaS₂(10-14), with [001] along [20-2-1], in 117.0 Å² and 296 atoms; the film is strained by +4.9% and +3.3% in the plane and −3.3% along its normal", "values": {"valence_offset_eV": -1.64, "conduction_offset_eV": -2.25, "work_of_separation_J_per_m2": 1.23, "shortest_distance_across_A": 2.19, "interface_dipole_eV": 0.5, "alignment": "staggered (type II), with the lower conduction edge in Zn₂SnO₄ and the higher valence edge in RbLaS₂"}, "standard_errors": {}, "definitions": {"valence_offset_eV": "The film's valence edge less the substrate's.", "conduction_offset_eV": "The film's conduction edge less the substrate's.", "work_of_separation_J_per_m2": "The energy to part the interface into two relaxed slabs, with the film still strained.", "shortest_distance_across_A": "The shortest distance between an atom of the substrate and one of the film.", "interface_dipole_eV": "How far joining raises the film's levels against the substrate's, from where a common vacuum level puts them."}, "search": ["the learned potential PET-MAD, with D3's dispersion, relaxed 32 placings of 2 pairs of endings, and has a work of separation of 1.25 J/m² for this one", "RbLaS₂ ends, before relaxing and in one cell of its face, in RbLaS, S at 0.4 Å", "Zn₂SnO₄ ends, before relaxing and in one cell of its face, in ZnO₂, Zn₂Sn₂O₄ at 1.5 Å, Zn₂O₄ at 3.0 Å (the cut goes through a plane of Zn₂O₄, and leaves it partly filled, with ZnO₂)", "Zn₂SnO₄'s indices are on its ordered cell's axes, and its (100) is the (110) face of its parent spinel"], "other_endings": ["in the same DFT with Zn₂SnO₄ ending in ZnSnO₂, Zn₂O₄ at 1.5 Å, Zn₂Sn₂O₄ at 3.0 Å (the cut goes through a plane of Zn₂Sn₂O₄, and leaves it partly filled, with ZnSnO₂), which ranks 0.29 J/m² behind: valence offset −0.51 eV, conduction offset −1.13 eV, dipole +1.84 eV and work of separation 1.07 J/m², with a bare ionisation energy of 7.65 eV for Zn₂SnO₄ and O–La nearest across (its joined cell's furthest atom, of Rb, moved 2.12 Å; less sure, for a rearranged joined cell and the start of a reaction or of mixing)"], "bonding": "shortest distance across 2.19 Å (Zn–S, the film's atom first); contacts within 1.17 times their covalent radii and 0.7 Å of both atoms' shortest: Zn–S 2.6 per nm² at 2.19–2.28 Å, O–La 3.4 per nm² at 2.38–2.82 Å, O–Rb 1.7 per nm² at 2.93–3.09 Å, Zn–Rb 1.7 per nm² at 3.87–3.95 Å", "structure": {"cell_A": [[0.0, 9.081, 0.0], [-12.886, 0.0, 0.0], [0.0, 0.0, 56.0]], "symbols": "S Rb La S S Rb La S S Rb La S S Rb La S S Rb La S S Rb La S S Rb La S S Rb La S S Rb La S S Rb La S S Rb La S S Rb La S S Rb La S S Rb La S S Rb La S S Rb La S S Rb La S S Rb La S Zn O O Zn Zn Sn Sn O O O O O O Zn Zn O O Zn Zn Sn Sn O O O O O O Zn Zn O O Zn Zn Sn Sn O O O O O O Zn Zn O O Zn Zn Sn Sn O O O O O O Zn Zn O O Zn Zn Sn Sn O O O O O O Zn Zn O O Zn Zn Sn Sn O O O O O O Zn Zn O O Zn Zn Sn Sn O O O O O O Zn Zn O O Zn Zn Sn Sn O O O O O O Zn Zn O O Zn Zn Sn Sn O O O O O O Zn Zn O O Zn Zn Sn Sn O O O O O O Zn Zn O O Zn Zn Sn Sn O O O O O O Zn Zn O O Zn Zn Sn Sn O O O O O O Zn Zn O O Zn Zn Sn Sn O O O O O O Zn Zn O O Zn Zn Sn Sn O O O O O O Zn Zn O O Zn Zn Sn Sn O O O O O O Zn Zn O O Zn Zn Sn Sn O O O O O O Zn", "substrate_atoms": 72, "positions_from_the_learned_potential_A": [[-8.59, 1.54, 7.53], [-6.44, 7.98, 7.54], [-6.44, 3.35, 7.82], [-4.29, 5.35, 7.87], [-6.44, 3.54, 10.61], [-4.29, 0.94, 10.77], [-4.3, 5.53, 10.74], [-6.45, 7.47, 10.95], [-8.59, 5.57, 13.66], [-6.44, 2.99, 13.87], [-6.44, 7.53, 13.87], [-4.3, 0.4, 14.07], [-6.44, 7.6, 16.78], [-4.3, 5.02, 16.99], [-4.3, 0.48, 16.99], [-6.44, 2.43, 17.19], [-8.57, 0.54, 19.84], [-6.45, 7.11, 20.31], [-6.44, 2.52, 20.14], [-4.28, 4.51, 20.35], [-6.35, 2.49, 22.91], [-8.63, 0.14, 23.9], [-8.75, 4.29, 23.48], [-6.49, 6.54, 23.58], [-4.29, 1.54, 7.53], [-2.14, 7.98, 7.54], [-2.15, 3.35, 7.82], [-12.88, 5.35, 7.87], [-2.15, 3.54, 10.61], [-12.89, 0.94, 10.77], [-0.0, 5.53, 10.74], [-2.15, 7.47, 10.95], [-4.3, 5.57, 13.66], [-2.15, 2.99, 13.87], [-2.15, 7.53, 13.87], [-0.0, 0.4, 14.07], [-2.15, 7.6, 16.78], [-0.0, 5.02, 16.99], [-0.0, 0.48, 16.99], [-2.15, 2.43, 17.19], [-4.3, 0.55, 19.82], [-2.14, 7.14, 20.32], [-2.16, 2.49, 20.08], [-12.89, 4.47, 20.24], [-2.13, 2.53, 22.85], [-4.1, 0.43, 24.53], [-4.27, 4.38, 23.28], [-1.89, 6.51, 23.75], [-12.88, 1.54, 7.53], [-10.73, 7.98, 7.54], [-10.74, 3.35, 7.82], [-8.59, 5.35, 7.87], [-10.74, 3.54, 10.61], [-8.59, 0.94, 10.77], [-8.59, 5.53, 10.74], [-10.74, 7.47, 10.95], [-12.89, 5.57, 13.66], [-10.74, 2.99, 13.87], [-10.74, 7.53, 13.87], [-8.59, 0.4, 14.07], [-10.74, 7.6, 16.78], [-8.59, 5.02, 16.99], [-8.59, 0.48, 16.99], [-10.74, 2.43, 17.19], [-12.88, 0.54, 19.85], [-10.69, 7.09, 20.32], [-10.7, 2.49, 20.05], [-8.6, 4.45, 20.45], [-10.77, 2.39, 22.81], [-12.8, 0.13, 23.71], [-12.79, 4.36, 23.09], [-10.76, 6.39, 23.65], [-10.25, 1.13, 48.27], [-10.25, 8.31, 48.47], [-7.03, 8.24, 48.45], [-7.03, 1.96, 46.75], [-10.25, 5.22, 46.66], [-5.47, 8.03, 47.24], [-8.59, 8.03, 47.24], [-5.46, 6.02, 47.01], [-11.76, 1.19, 47.12], [-8.6, 6.02, 47.01], [-8.73, 1.19, 47.12], [-7.03, 8.17, 45.75], [-10.25, 8.15, 45.78], [-7.03, 5.8, 45.8], [-10.25, 1.11, 45.54], [-7.03, 3.53, 45.59], [-10.25, 3.56, 45.58], [-10.25, 6.79, 44.24], [-7.03, 0.31, 44.2], [-8.64, 3.57, 44.2], [-5.41, 3.57, 44.2], [-8.73, 1.49, 44.21], [-8.54, 5.62, 44.2], [-11.77, 1.49, 44.2], [-5.52, 5.62, 44.2], [-10.25, 3.55, 42.84], [-7.03, 3.55, 42.84], [-10.25, 1.28, 42.76], [-7.03, 5.82, 42.76], [-10.25, 8.09, 42.69], [-7.03, 8.09, 42.69], [-7.03, 2.21, 41.32], [-10.25, 4.89, 41.32], [-5.42, 8.09, 41.32], [-8.64, 8.09, 41.31], [-5.52, 6.02, 41.32], [-11.76, 1.08, 41.32], [-8.54, 6.02, 41.31], [-8.74, 1.08, 41.31], [-7.03, 8.09, 39.94], [-10.25, 8.09, 39.94], [-7.03, 5.82, 39.87], [-10.25, 1.28, 39.87], [-7.03, 3.55, 39.79], [-10.25, 3.55, 39.79], [-10.25, 6.75, 38.42], [-7.03, 0.35, 38.42], [-8.64, 3.55, 38.42], [-5.42, 3.55, 38.42], [-8.74, 1.48, 38.42], [-8.54, 5.62, 38.42], [-11.76, 1.48, 38.42], [-5.52, 5.62, 38.42], [-10.25, 3.55, 37.05], [-7.03, 3.55, 37.05], [-10.25, 1.28, 36.97], [-7.03, 5.82, 36.97], [-10.25, 8.09, 36.9], [-7.03, 8.09, 36.9], [-7.03, 2.21, 35.53], [-10.25, 4.89, 35.53], [-5.42, 8.09, 35.53], [-8.64, 8.09, 35.53], [-5.52, 6.02, 35.53], [-11.76, 1.08, 35.53], [-8.54, 6.02, 35.53], [-8.74, 1.08, 35.53], [-7.03, 8.09, 34.16], [-10.25, 8.09, 34.16], [-7.03, 5.82, 34.08], [-10.25, 1.28, 34.08], [-7.03, 3.55, 34.01], [-10.25, 3.55, 34.01], [-10.25, 6.75, 32.64], [-7.03, 0.35, 32.64], [-8.64, 3.55, 32.64], [-5.42, 3.55, 32.63], [-8.74, 1.48, 32.64], [-8.54, 5.62, 32.64], [-11.76, 1.48, 32.63], [-5.52, 5.62, 32.63], [-10.25, 3.55, 31.26], [-7.03, 3.55, 31.26], [-10.25, 1.28, 31.19], [-7.03, 5.82, 31.19], [-10.25, 8.09, 31.12], [-7.03, 8.09, 31.11], [-7.04, 2.19, 29.83], [-10.26, 4.91, 29.81], [-5.42, 8.1, 29.77], [-8.65, 8.09, 29.75], [-5.49, 6.03, 29.75], [-11.75, 1.07, 29.69], [-8.55, 6.03, 29.76], [-8.75, 1.06, 29.71], [-7.02, 8.1, 28.38], [-10.26, 8.06, 28.32], [-7.03, 5.72, 28.42], [-10.28, 1.15, 28.07], [-7.03, 3.57, 28.29], [-10.29, 3.67, 28.23], [-10.29, 6.49, 27.02], [-7.04, 0.71, 27.4], [-8.66, 3.56, 26.94], [-5.45, 3.52, 26.83], [-8.68, 1.5, 26.89], [-8.5, 5.75, 26.9], [-11.83, 1.52, 26.81], [-5.51, 5.63, 26.95], [-10.12, 3.74, 25.54], [-7.13, 3.83, 25.58], [-6.98, 5.94, 25.63], [-3.8, 1.13, 48.27], [-3.81, 8.31, 48.47], [-0.58, 8.24, 48.45], [-0.58, 1.96, 46.75], [-3.8, 5.22, 46.66], [-11.91, 8.03, 47.24], [-2.14, 8.03, 47.24], [-11.9, 6.02, 47.01], [-5.32, 1.19, 47.12], [-2.16, 6.02, 47.01], [-2.29, 1.19, 47.12], [-0.59, 8.17, 45.75], [-3.81, 8.15, 45.78], [-0.58, 5.8, 45.8], [-3.81, 1.11, 45.54], [-0.58, 3.53, 45.59], [-3.81, 3.56, 45.58], [-3.81, 6.79, 44.24], [-0.59, 0.31, 44.2], [-2.2, 3.57, 44.2], [-11.86, 3.57, 44.2], [-2.29, 1.49, 44.21], [-2.1, 5.62, 44.2], [-5.33, 1.49, 44.2], [-11.96, 5.62, 44.2], [-3.81, 3.55, 42.84], [-0.59, 3.55, 42.84], [-3.81, 1.28, 42.76], [-0.59, 5.82, 42.76], [-3.81, 8.09, 42.69], [-0.59, 8.09, 42.69], [-0.59, 2.21, 41.32], [-3.81, 4.89, 41.32], [-11.86, 8.09, 41.32], [-2.2, 8.09, 41.31], [-11.96, 6.02, 41.32], [-5.32, 1.08, 41.32], [-2.1, 6.02, 41.31], [-2.3, 1.08, 41.31], [-0.58, 8.09, 39.94], [-3.81, 8.09, 39.94], [-0.58, 5.82, 39.87], [-3.81, 1.28, 39.87], [-0.58, 3.55, 39.79], [-3.81, 3.55, 39.79], [-3.81, 6.75, 38.42], [-0.59, 0.35, 38.42], [-2.2, 3.55, 38.42], [-11.86, 3.55, 38.42], [-2.3, 1.48, 38.42], [-2.09, 5.62, 38.42], [-5.32, 1.48, 38.42], [-11.96, 5.62, 38.42], [-3.81, 3.55, 37.05], [-0.59, 3.55, 37.05], [-3.81, 1.28, 36.97], [-0.59, 5.82, 36.97], [-3.81, 8.09, 36.9], [-0.59, 8.09, 36.9], [-0.59, 2.21, 35.53], [-3.81, 4.89, 35.53], [-11.86, 8.09, 35.53], [-2.2, 8.09, 35.53], [-11.96, 6.02, 35.53], [-5.32, 1.08, 35.53], [-2.1, 6.02, 35.53], [-2.3, 1.08, 35.53], [-0.58, 8.09, 34.16], [-3.81, 8.09, 34.16], [-0.58, 5.82, 34.08], [-3.81, 1.28, 34.08], [-0.58, 3.55, 34.01], [-3.81, 3.55, 34.01], [-3.81, 6.75, 32.64], [-0.59, 0.35, 32.64], [-2.2, 3.55, 32.64], [-11.86, 3.55, 32.63], [-2.3, 1.48, 32.64], [-2.09, 5.62, 32.64], [-5.32, 1.48, 32.63], [-11.96, 5.62, 32.63], [-3.81, 3.55, 31.26], [-0.59, 3.55, 31.26], [-3.81, 1.28, 31.19], [-0.59, 5.82, 31.19], [-3.81, 8.09, 31.12], [-0.59, 8.09, 31.11], [-0.56, 2.22, 29.77], [-3.8, 4.85, 29.77], [-11.87, 8.09, 29.74], [-2.19, 8.1, 29.75], [-11.97, 6.03, 29.74], [-5.32, 1.07, 29.72], [-2.12, 6.03, 29.74], [-2.3, 1.08, 29.7], [-0.6, 8.15, 28.36], [-3.81, 8.07, 28.35], [-0.59, 5.6, 28.42], [-3.8, 1.3, 28.2], [-0.58, 3.52, 28.17], [-3.81, 3.55, 28.19], [-3.8, 6.41, 27.33], [-0.59, 0.74, 27.37], [-2.22, 3.5, 26.73], [-11.8, 3.56, 26.74], [-2.26, 1.48, 26.81], [-2.12, 5.58, 26.97], [-5.39, 1.49, 26.88], [-12.06, 5.7, 26.85], [-3.88, 3.64, 25.48], [-0.54, 3.81, 25.45], [-0.71, 5.98, 25.6]], "relaxed_positions_A": [[-8.59, 1.54, 7.53], [-6.44, 7.98, 7.54], [-6.44, 3.35, 7.82], [-4.29, 5.35, 7.87], [-6.44, 3.54, 10.61], [-4.29, 0.94, 10.77], [-4.3, 5.53, 10.74], [-6.45, 7.47, 10.95], [-8.59, 5.57, 13.66], [-6.44, 2.99, 13.87], [-6.44, 7.53, 13.87], [-4.3, 0.4, 14.07], [-6.44, 7.6, 16.78], [-4.3, 5.02, 16.99], [-4.3, 0.48, 16.99], [-6.44, 2.43, 17.19], [-8.55, 0.54, 19.89], [-6.42, 7.1, 20.25], [-6.39, 2.48, 20.11], [-4.24, 4.5, 20.37], [-6.29, 2.48, 22.93], [-8.53, 0.11, 23.86], [-8.56, 4.22, 23.38], [-6.43, 6.52, 23.58], [-4.29, 1.54, 7.53], [-2.14, 7.98, 7.54], [-2.15, 3.35, 7.82], [-12.88, 5.35, 7.87], [-2.15, 3.54, 10.61], [-12.89, 0.94, 10.77], [-0.0, 5.53, 10.74], [-2.15, 7.47, 10.95], [-4.3, 5.57, 13.66], [-2.15, 2.99, 13.87], [-2.15, 7.53, 13.87], [0.0, 0.4, 14.07], [-2.15, 7.6, 16.78], [0.0, 5.02, 16.99], [0.0, 0.48, 16.99], [-2.15, 2.43, 17.19], [-4.26, 0.55, 19.86], [-2.11, 7.11, 20.23], [-2.13, 2.47, 20.07], [-12.83, 4.47, 20.34], [-2.09, 2.52, 22.89], [-4.09, 0.45, 24.54], [-4.21, 4.42, 23.26], [-1.85, 6.5, 23.71], [-12.88, 1.54, 7.53], [-10.73, 7.98, 7.54], [-10.74, 3.35, 7.82], [-8.59, 5.35, 7.87], [-10.74, 3.54, 10.61], [-8.59, 0.94, 10.77], [-8.59, 5.53, 10.74], [-10.74, 7.47, 10.95], [-12.89, 5.57, 13.66], [-10.74, 2.99, 13.87], [-10.74, 7.53, 13.87], [-8.59, 0.4, 14.07], [-10.74, 7.6, 16.78], [-8.59, 5.02, 16.99], [-8.59, 0.48, 16.99], [-10.74, 2.43, 17.19], [-12.85, 0.54, 19.91], [-10.66, 7.08, 20.26], [-10.68, 2.47, 20.05], [-8.55, 4.45, 20.49], [-10.67, 2.39, 22.88], [-12.77, 0.08, 23.56], [-12.77, 4.27, 23.16], [-10.6, 6.49, 23.71], [-10.31, 1.19, 48.28], [-10.31, 8.37, 48.48], [-7.09, 8.29, 48.46], [-7.09, 2.01, 46.76], [-10.31, 5.28, 46.67], [-5.53, 8.09, 47.25], [-8.65, 8.09, 47.25], [-5.52, 6.08, 47.02], [-11.82, 1.25, 47.13], [-8.66, 6.08, 47.02], [-8.79, 1.25, 47.13], [-7.09, 8.23, 45.76], [-10.31, 8.21, 45.79], [-7.09, 5.85, 45.81], [-10.31, 1.17, 45.55], [-7.09, 3.59, 45.6], [-10.31, 3.62, 45.59], [-10.31, 6.85, 44.25], [-7.09, 0.37, 44.22], [-8.7, 3.62, 44.21], [-5.47, 3.62, 44.21], [-8.79, 1.55, 44.22], [-8.6, 5.68, 44.21], [-11.83, 1.55, 44.21], [-5.58, 5.68, 44.21], [-10.31, 3.61, 42.85], [-7.09, 3.61, 42.85], [-10.31, 1.34, 42.77], [-7.09, 5.88, 42.77], [-10.31, 8.15, 42.7], [-7.09, 8.15, 42.7], [-7.09, 2.26, 41.33], [-10.31, 4.95, 41.33], [-5.48, 8.15, 41.33], [-8.7, 8.15, 41.33], [-5.58, 6.08, 41.33], [-11.82, 1.14, 41.33], [-8.6, 6.08, 41.33], [-8.8, 1.14, 41.32], [-7.09, 8.15, 39.96], [-10.31, 8.15, 39.95], [-7.09, 5.88, 39.88], [-10.31, 1.34, 39.88], [-7.09, 3.61, 39.81], [-10.31, 3.61, 39.8], [-10.31, 6.81, 38.43], [-7.09, 0.41, 38.43], [-8.7, 3.61, 38.43], [-5.48, 3.61, 38.43], [-8.8, 1.54, 38.43], [-8.6, 5.68, 38.43], [-11.82, 1.54, 38.43], [-5.58, 5.68, 38.43], [-10.31, 3.61, 37.06], [-7.09, 3.61, 37.06], [-10.31, 1.34, 36.99], [-7.09, 5.88, 36.99], [-10.31, 8.15, 36.91], [-7.09, 8.15, 36.91], [-7.09, 2.26, 35.54], [-10.31, 4.95, 35.54], [-5.48, 8.15, 35.54], [-8.7, 8.15, 35.54], [-5.58, 6.08, 35.54], [-11.82, 1.14, 35.54], [-8.6, 6.08, 35.54], [-8.8, 1.14, 35.54], [-7.09, 8.15, 34.17], [-10.31, 8.15, 34.17], [-7.09, 5.88, 34.09], [-10.31, 1.34, 34.09], [-7.09, 3.61, 34.02], [-10.31, 3.61, 34.02], [-10.31, 6.81, 32.65], [-7.09, 0.41, 32.65], [-8.7, 3.61, 32.65], [-5.48, 3.61, 32.65], [-8.8, 1.54, 32.65], [-8.6, 5.68, 32.65], [-11.82, 1.54, 32.65], [-5.58, 5.68, 32.65], [-10.31, 3.61, 31.28], [-7.09, 3.61, 31.27], [-10.31, 1.34, 31.2], [-7.09, 5.88, 31.2], [-10.31, 8.15, 31.13], [-7.09, 8.15, 31.13], [-7.1, 2.26, 29.82], [-10.32, 4.98, 29.75], [-5.48, 8.15, 29.78], [-8.73, 8.15, 29.74], [-5.55, 6.08, 29.76], [-11.86, 1.14, 29.75], [-8.6, 6.08, 29.77], [-8.75, 1.14, 29.76], [-7.07, 8.15, 28.39], [-10.31, 8.25, 28.42], [-7.12, 5.8, 28.39], [-10.34, 1.17, 28.07], [-7.09, 3.62, 28.29], [-10.36, 3.66, 28.26], [-10.35, 6.04, 25.93], [-7.12, 0.75, 27.41], [-8.73, 3.6, 26.95], [-5.51, 3.55, 26.83], [-8.75, 1.57, 26.88], [-8.56, 5.75, 26.82], [-11.9, 1.56, 26.84], [-5.58, 5.65, 26.96], [-10.25, 3.91, 25.6], [-7.18, 3.81, 25.57], [-7.01, 5.94, 25.6], [-3.86, 1.19, 48.28], [-3.87, 8.37, 48.48], [-0.65, 8.29, 48.46], [-0.64, 2.01, 46.76], [-3.86, 5.28, 46.67], [-11.97, 8.09, 47.25], [-2.2, 8.09, 47.25], [-11.96, 6.08, 47.02], [-5.38, 1.25, 47.13], [-2.22, 6.08, 47.02], [-2.35, 1.25, 47.13], [-0.65, 8.23, 45.76], [-3.87, 8.21, 45.79], [-0.64, 5.85, 45.81], [-3.87, 1.17, 45.55], [-0.65, 3.59, 45.6], [-3.87, 3.62, 45.59], [-3.87, 6.85, 44.25], [-0.65, 0.37, 44.22], [-2.26, 3.62, 44.21], [-11.92, 3.62, 44.21], [-2.35, 1.55, 44.22], [-2.16, 5.68, 44.21], [-5.39, 1.55, 44.21], [-12.02, 5.68, 44.21], [-3.87, 3.61, 42.85], [-0.65, 3.61, 42.85], [-3.87, 1.34, 42.77], [-0.65, 5.88, 42.77], [-3.87, 8.15, 42.7], [-0.65, 8.15, 42.7], [-0.65, 2.26, 41.33], [-3.87, 4.95, 41.33], [-11.92, 8.15, 41.33], [-2.26, 8.15, 41.33], [-12.02, 6.08, 41.33], [-5.38, 1.14, 41.33], [-2.16, 6.08, 41.33], [-2.36, 1.14, 41.32], [-0.64, 8.15, 39.96], [-3.87, 8.15, 39.95], [-0.64, 5.88, 39.88], [-3.87, 1.34, 39.88], [-0.65, 3.61, 39.81], [-3.87, 3.61, 39.8], [-3.87, 6.81, 38.43], [-0.65, 0.41, 38.43], [-2.26, 3.61, 38.43], [-11.92, 3.61, 38.43], [-2.36, 1.54, 38.43], [-2.16, 5.68, 38.43], [-5.38, 1.54, 38.43], [-12.02, 5.68, 38.43], [-3.87, 3.61, 37.06], [-0.65, 3.61, 37.06], [-3.87, 1.34, 36.99], [-0.65, 5.88, 36.99], [-3.87, 8.15, 36.91], [-0.65, 8.15, 36.91], [-0.65, 2.26, 35.54], [-3.87, 4.95, 35.54], [-11.92, 8.15, 35.54], [-2.26, 8.15, 35.54], [-12.02, 6.08, 35.54], [-5.38, 1.14, 35.54], [-2.16, 6.08, 35.54], [-2.36, 1.14, 35.54], [-0.64, 8.15, 34.17], [-3.87, 8.15, 34.17], [-0.64, 5.88, 34.09], [-3.87, 1.34, 34.09], [-0.65, 3.61, 34.02], [-3.87, 3.61, 34.02], [-3.87, 6.81, 32.65], [-0.65, 0.41, 32.65], [-2.26, 3.61, 32.65], [-11.92, 3.61, 32.65], [-2.36, 1.54, 32.65], [-2.16, 5.68, 32.65], [-5.38, 1.54, 32.65], [-12.02, 5.68, 32.65], [-3.87, 3.61, 31.28], [-0.65, 3.61, 31.27], [-3.87, 1.34, 31.2], [-0.65, 5.88, 31.2], [-3.87, 8.15, 31.13], [-0.65, 8.15, 31.13], [-0.63, 2.27, 29.79], [-3.86, 4.89, 29.77], [-11.91, 8.15, 29.73], [-2.25, 8.15, 29.77], [-12.04, 6.08, 29.76], [-5.37, 1.12, 29.74], [-2.18, 6.08, 29.77], [-2.37, 1.13, 29.73], [-0.67, 8.17, 28.38], [-3.87, 8.12, 28.37], [-0.63, 5.7, 28.41], [-3.88, 1.33, 28.21], [-0.67, 3.57, 28.22], [-3.89, 3.59, 28.21], [-3.88, 6.44, 27.37], [-0.66, 0.76, 27.37], [-2.29, 3.53, 26.76], [-11.92, 3.58, 26.83], [-2.34, 1.51, 26.85], [-2.21, 5.61, 27.0], [-5.46, 1.52, 26.9], [-12.15, 5.7, 26.79], [-3.93, 3.68, 25.5], [-0.64, 3.77, 25.49], [-0.83, 5.97, 25.61]], "largest_force_eV_per_A": 0.073}, "notes_on_the_results": {"warnings": ["Zn₂SnO₄'s bare levels, and so the dipole, are those of its partly filled plane, and may be far from a real surface's. So may the line-up, where the crystals hardly bond.", "The joined cell has rearranged, moving an atom of Rb in RbLaS₂ by 1.4 Å and an atom of Zn in Zn₂SnO₄ by 1.2 Å, and another search could end elsewhere."]}, "run_times": ["structure search with the learned potential PET-MAD and D3 (296 atoms): 1,491 s on 16 vCPUs (AMD EPYC).", "r²SCAN+rVV10 potentials and edges of a bulk crystal in our DFT code, 2 runs (4 to 14 atoms): 6 to 10 s each on 16 vCPUs (AMD EPYC).", "HSE06 band edges of a bulk crystal in our DFT code, 2 runs (4 to 14 atoms): 11 to 15 s each on 16 vCPUs (AMD EPYC).", "r²SCAN+rVV10 relaxation of a slab in our DFT code, 5 runs (72 to 296 atoms): 160 to 2,619 s each on 16 vCPUs (AMD EPYC, Intel Xeon).", "r²SCAN+rVV10 single point of a slab in our DFT code, 2 runs (296 atoms): 432 to 465 s each on 60 vCPUs (Intel Xeon).", "r²SCAN+rVV10 single point of a slab in our DFT code, 3 runs (72 to 224 atoms): 110 to 404 s each on 16 vCPUs (AMD EPYC, Intel Xeon)."]}